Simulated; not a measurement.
{"property": "local vibrational modes of a defect", "host": "wurtzite ZnO", "formula": "ZnO", "defect": "an interstitial Li", "symbol": "Li_i", "charge": "+1", "space_group_of_the_host": "P6_3mc", "series": ["Local modes of an interstitial atom in wurtzite ZnO", "Local modes of Li_i in wurtzite ZnO, by charge", "Local modes of Li_i(+1) across hosts"], "method": "Every value is calculated by DFT, and not measured, in the plane-wave PAW program VASP 6.6.1, and is in the meta-GGA r²SCAN unless it's under another method's name. The cell has 72 sites, on the lattice of r²SCAN in our DFT code, with one mean-value k-point, a cutoff of 500 eV and the PAW files Li_sv_GW, O_GW_new and Zn_GW. Its charge has a uniform background, and its forces no correction for that. Each run began with a rough one in PBEsol, from neutral atoms, whose mismatch in charge can set off a BRMIX warning there. The form and spin that it starts from were the lowest at this charge in HSE06, in a search of many sites, shapes and spins in our DFT code, on an earlier build, in which this charge is stable for some Fermi levels. That leaves out states whose carrier spreads into the host's bands. Such a search misses a lower form in about 4% of cases. r²SCAN relaxed that start, and moved the light atom (Li#1) by ±0.02 Å along three axes. The other force constants began as the perfect supercell's in r²SCAN, with guessed springs for new bonds. Those that a local mode needs were then calculated, by further moves along it, until at least 95% of it lay along calculated moves. That analysis is by our own code. To compare methods, the screened hybrid HSE06 and the GGAs PBEsol and RPBE were each set to relax the defect in that cell, and to move one light atom there along its stiffest axis. All keep that one lattice. Each method's own would change its values. There is no dispersion term, spin–orbit coupling, temperature or zero-point expansion of the lattice.", "lab_check": "For modes of heavier atoms, r²SCAN passed a check against 45 measured lines in semiconductors, with none in an oxide. It found no mode for one. Its harmonic values of the rest were 2.0% off on average and 9% at worst, and its changes between defects in one host were 8% off, with the right sign in 269 of the 270 that were over 3%. HSE06 was about 2% off, and PBEsol and RPBE 3 to 4% too low. Over both H and heavier atoms, 45 isotope shifts were 4.6% off. Most of the measured lines were read in abstracts, reviews and tables, and no mode in a gap of the host's bands was among them.", "known_error": "In 95 defects in oxides, nitrides and other crystals with wide gaps, a cell of about twice this size changed local modes by 0.5% on average and 2.6% at most, but for one that relaxed otherwise. A 2×2×2 k-mesh changed those of about 120 defects by 0.2% on average and 3% at most. Harder PAW files at 950 eV changed 115 defects' modes by 0.5% on average and 7% at most. Moving every atom changed three defects' by at most 0.2%. A mode near a band's edge can count as local in one cell and not in another, and one can be missed if it's weakly localised, above all in a gap, or if it lies mostly on a displaced neighbour. Under 1,000 cm⁻¹ HSE06's values, which come from its forces, are now and then rough. ", "definitions": "A local mode here lies outside the perfect crystal's phonon bands (over 1% above their top, or in a gap and 2.5% clear of them), and has at least 30% of its kinetic energy on the light atoms and their neighbours. The defect's other atoms may have modes of their own, which are given apart, and only where they were calculated and lie over 2% above the bands. The point group is that of the atoms within about 3 Å of the defect, to 0.05 Å. Modes that it makes degenerate are given as one, at their mean, since the cell's shape and its k-points can split them, and can lower the point group too. Wavenumbers are harmonic unless they're called anharmonic, and are for each element's commonest isotope. Whether a mode shows in infrared absorption or Raman scattering isn't calculated. A light atom's force constants and own wavenumbers are with every other atom held, along its three principal axes, and aren't lines of a spectrum. Its quartiles are those of the wavenumbers among which its kinetic energy along that axis is shared once all atoms move. Inside the host's bands these are rough, since they rest mostly on the perfect crystal's force constants, and are no sharp lines. A small v is a vacancy.", "structure_in_r²SCAN": {"shape": "One Li lies between the sites, with 3 O at 1.92 to 1.93 Å and 6 Zn at 2.38 to 2.48 Å.", "point_group": "C3v", "atoms_Å": {"Li#1": "0.000 0.000 0.000", "O#2": "1.531 -0.890 0.751", "O#3": "-0.002 1.772 0.755", "O#4": "-1.538 -0.888 0.749", "Zn#5": "-0.003 2.009 -1.281", "Zn#6": "1.745 -1.029 -1.282", "Zn#7": "-1.749 -1.027 -1.283", "Zn#8": "1.705 0.982 1.513", "Zn#9": "-0.006 -1.970 1.512", "Zn#10": "-1.707 0.981 1.515"}, "largest_force_left_eV/Å": 0.009}, "electrons_in_r²SCAN": {"net_spin_μB": 0, "least_gap_within_one_spin_at_the_k_point_eV": 2.31, "energies_of_other_net_spins_above_it_unrelaxed_eV": {"2 μB": 2.28}}, "top_of_the_host's_phonon_bands_in_r²SCAN": "584 cm⁻¹, from the force constants of a perfect cell of 140 sites. Those lack the long-range field of the longest longitudinal optical waves, which may lie higher, or in a gap. Without that field a gap among the optical bands can also close, and a mode in it then isn't listed.", "local_modes": "In r²SCAN none was found about Li#1, whose motion is shared among the host's own modes, or only weakly localised.", "light_atoms_in_r²SCAN": [{"atom": "Li#1", "neighbours_Å": {"O#2": 1.924, "O#3": 1.926, "O#4": 1.927, "Zn#5": 2.382, "Zn#6": 2.397, "Zn#7": 2.4, "Zn#8": 2.482, "Zn#9": 2.483, "Zn#10": 2.484}, "principal_axes": [{"axis": "0.18 -0.98 0.00", "force_constant_eV/Å²": 6.47, "own_wavenumber_cm⁻¹": 501, "quartiles_cm⁻¹": [450, 510, 580]}, {"axis": "-0.98 -0.18 -0.01", "force_constant_eV/Å²": 6.23, "own_wavenumber_cm⁻¹": 491, "quartiles_cm⁻¹": [430, 510, 560]}, {"axis": "-0.01 0.00 1.00", "force_constant_eV/Å²": 4.07, "own_wavenumber_cm⁻¹": 397, "quartiles_cm⁻¹": [400, 400, 400]}]}], "own_wavenumber_of_Li#1_along_its_stiffest_axis": {"by_method_cm⁻¹": {"r²SCAN": 501, "HSE06": 510, "PBEsol": 492, "RPBE": 490}, "methods'_range_as_%_of_their_mean": 4.0}, "bonds_by_method_Å": {"mean from Li#1 to O#2, O#3 and O#4": {"r²SCAN": 1.926, "HSE06": 1.912, "PBEsol": 1.927, "RPBE": 1.949}}, "host_crystal": {"primitive_cell_Å": ["3.2354 0.0000 0.0000", "-1.6177 2.8020 0.0000", "0.0000 0.0000 5.2115"], "supercell_matrices": {"72 sites": [[-1, -3, -1], [1, 3, -1], [3, 0, -1]]}}, "run_times": ["r²SCAN relaxation, force constants and local modes, in VASP, in the small cell (73 atoms): 10,327 s on 16 vCPUs (AMD EPYC).", "HSE06 relaxation and displacements, in VASP, in the small cell (73 atoms): 2,548 s on 32 vCPUs (AMD EPYC).", "PBEsol relaxation and displacements, in VASP, in the small cell (73 atoms): 689 s on 16 vCPUs (AMD EPYC).", "RPBE relaxation and displacements, in VASP, in the small cell (73 atoms): 632 s on 16 vCPUs (AMD EPYC).", "r²SCAN single point at another spin, in VASP, in the small cell (73 atoms): 204 s on 16 vCPUs (AMD EPYC)."]}